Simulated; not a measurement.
{"formula": "Ba3MgPtO6", "space_group": "R-3c", "property": "Raman spectrum", "method": {"name": "harmonic modes at Γ, from force constants, Born charges and Raman tensors by perturbation theory in r²SCAN, with Placzek's formula for a powder's areas at 532 nm and 300 K, off resonance", "program": "The DFT code, with our own scripts for the modes, their symmetries and their areas", "known_error": "In our tests on 40 insulators, half of 110 measured Raman lines were met within 1.4%, and nine in ten within 7%; the line of largest area was the one that is measured strongest in 8 of 10 crystals (whose spectra we took from memory), and no efficiency was set against a measured one."}, "notes": ["Strongest means of largest area. Widths aren't calculated, and a narrow line may stand taller.", "Only a few kinds of bond are examined in naming a mode's motion, so it may also stretch others.", "The values leave out spin–orbit coupling.", "The remaining notes are on the crystal's structure and ground state.", "In our tests on compounds of Rh, Ir, Pd, Pt or Au with oxygen or a halogen, the gap in r²SCAN was typically 30 to 50% narrower than HSE06's, which may itself be too wide.", "With spin–orbit coupling a gap in r²SCAN is usually too narrow, so it needn't be nearer the real one than the gap without."], "values": {"lines_allowed_by_symmetry": 14, "strongest_line_cm-1": 557, "strongest_line_percent_of_area": 37, "strongest_line_efficiency_1e-9_per_cm_per_sr": 390, "total_efficiency_1e-9_per_cm_per_sr": 1000, "lines": [{"frequency_cm-1": 92, "symmetry": "A1g", "area_percent_of_strongest": 8, "kinetic_energy_and_motion": "Ba 99%"}, {"frequency_cm-1": 92, "symmetry": "Eg", "area_percent_of_strongest": 4, "kinetic_energy_and_motion": "Ba 99%"}, {"frequency_cm-1": 116, "symmetry": "Eg", "area_percent_of_strongest": 7, "kinetic_energy_and_motion": "Ba 95%"}, {"frequency_cm-1": 141, "symmetry": "Eg", "area_percent_of_strongest": 9, "kinetic_energy_and_motion": "Ba 93%"}, {"frequency_cm-1": 197, "symmetry": "Eg", "area_percent_of_strongest": 2, "kinetic_energy_and_motion": "O 96%"}, {"frequency_cm-1": 203, "symmetry": "A1g", "area_percent_of_strongest": "<1", "kinetic_energy_and_motion": "O 99%"}, {"frequency_cm-1": 216, "symmetry": "Eg", "area_percent_of_strongest": 4, "kinetic_energy_and_motion": "O 85%"}, {"frequency_cm-1": 277, "symmetry": "Eg", "area_percent_of_strongest": 8, "kinetic_energy_and_motion": "Mg 69%, O 29%; stretches Mg–O"}, {"frequency_cm-1": 335, "symmetry": "Eg", "area_percent_of_strongest": 12, "kinetic_energy_and_motion": "O 98%"}, {"frequency_cm-1": 370, "symmetry": "Eg", "area_percent_of_strongest": 5, "kinetic_energy_and_motion": "O 88%"}, {"frequency_cm-1": 408, "symmetry": "A1g", "area_percent_of_strongest": 10, "kinetic_energy_and_motion": "O 100%; stretches Mg–O"}, {"frequency_cm-1": 557, "symmetry": "Eg", "area_percent_of_strongest": 100, "kinetic_energy_and_motion": "O 100%; stretches Pt–O"}, {"frequency_cm-1": 577, "symmetry": "Eg", "area_percent_of_strongest": 47, "kinetic_energy_and_motion": "O 100%; stretches Pt–O"}, {"frequency_cm-1": 601, "symmetry": "A1g", "area_percent_of_strongest": 53, "kinetic_energy_and_motion": "O 100%; stretches Pt–O"}], "optical_modes_by_where_symmetry_allows_them": {"Raman": "4A1g + 10Eg", "infrared": "6A2u + 11Eu", "neither Raman nor infrared": "5A1u + 6A2g"}, "mean_electronic_permittivity": 4.5}, "structure": {"cell": {"a": 10.156, "c": 11.356}, "sites": [["Ba", "18e", 0.3633, 0, 0.25], ["Mg", "6a", 0, 0, 0.25], ["Pt", "6b", 0, 0, 0], ["O", "36f", 0.0172, 0.1619, 0.3836]], "relaxed_in": "r²SCAN", "starting_structure": "a guess, made by putting other elements into another crystal's structure, and relaxing or resizing it with learned potentials"}, "ground_state": {"method": "r²SCAN", "program": "dft", "energy_above_hull_meV_per_atom": 0, "magnetic_order": "none"}, "notes_on_the_results": {"notes": ["A separate calculation of its harmonic spectrum, by frozen waves, found no imaginary mode at its own wavevectors."]}, "run_times": {"this_property": ["r²SCAN DFPT Γ-point phonons, permittivity and Born charges with their ground state (22 atoms, 32 k-points, further k-points of its own for the field's response): 60 s on 16 vCPUs (Intel Xeon).", "r²SCAN DFPT Raman tensors and χ⁽²⁾ with their ground state (22 atoms, 3×3×3 k-mesh, further k-points of its own for the field's response): 60 s on 16 vCPUs (Intel Xeon).", "Together these used 32 vCPU-minutes."]}}